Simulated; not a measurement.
{"formula": "Mg3HgO4", "space_group": "Cmmm", "property": "elastic stiffness", "method": {"name": "r²SCAN, from the stresses under strains of about 1% with the atoms relaxed, at 0 K", "program": "dft", "known_error": "In our tests of r²SCAN on semiconductors and insulators without moments, the bulk modulus was typically 6% from the measured one (167 crystals), and the shear modulus 4%, mostly too high (57)."}, "notes": ["The constants are the independent ones, in Voigt's notation, with x along a and y in the plane of a and b.", "The first three moduli are a polycrystal's, as Hill's means of Reuss's and Voigt's bounds, and they give the sound speeds and the Debye temperature. The hydrostatic bulk modulus is a single crystal's, in the limit of zero pressure. The minimum conductivity is Cahill's estimate of what vibrations alone would carry in the same solid fully disordered, at high temperature, and isn't the crystal's.", "An elastically stable crystal can still have unstable vibrations.", "The values leave out spin–orbit coupling.", "The remaining notes are on the crystal's structure and ground state.", "The gap in r²SCAN is typically 20 to 30% too narrow, by our tests."], "values": {"bulk_modulus_GPa": 154, "shear_modulus_GPa": 63.7, "young_modulus_GPa": 168, "poisson_ratio": 0.32, "elastically_stable": true, "elastic_constants_GPa": {"C11": 260, "C12": 134, "C13": 72.9, "C22": 224, "C23": 109, "C33": 269, "C44": 79.0, "C55": 34.8, "C66": 82.6}, "density_g_per_cm3": 6.52, "hydrostatic_bulk_modulus_GPa": 154, "bulk_modulus_bounds_GPa": [154, 154], "shear_modulus_bounds_GPa": [59.1, 68.4], "universal_anisotropy_index": 0.78, "bulk_over_shear_modulus": 2.41, "young_moduli_along_x_y_z_GPa": [179, 134, 216], "linear_compressibilities_along_x_y_z_per_TPa": [2.13, 2.07, 2.3], "longitudinal_sound_speed_km_per_s": 6.05, "transverse_sound_speed_km_per_s": 3.13, "mean_sound_speed_km_per_s": 3.5, "debye_temperature_K": 472, "minimum_lattice_thermal_conductivity_W_per_m_K": 1.4}, "structure": {"cell": {"a": 6.297, "b": 8.805, "c": 3.1}, "sites": [["Mg", "2a", 0, 0, 0], ["Mg", "4f", 0.25, 0.25, 0.5], ["Hg", "2b", 0.5, 0, 0], ["O", "4h", 0.2184, 0, 0.5], ["O", "4i", 0, 0.2371, 0]], "relaxed_in": "r²SCAN", "starting_structure": "a guess, made by putting other elements into a known structure and scaling its cell"}, "ground_state": {"method": "r²SCAN", "program": "dft", "energy_above_hull_meV_per_atom": 171, "magnetic_order": "none"}, "run_times": {"this_property": ["r²SCAN relaxation in a fixed cell for the elastic constants, 6 runs (8 atoms, 240 k-points): from 7 s (4 steps) to 9 s (3 steps) on 16 vCPUs (AMD EPYC), summing to 46 s.", "r²SCAN relaxation in a fixed cell for the elastic constants (8 atoms, 240 k-points, 2 steps): 8 s on 4 vCPUs (AMD EPYC).", "Together these used 13 vCPU-minutes."]}}